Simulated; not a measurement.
{"subject": "Diffusion of Zn along the Σ11 (113)[1-10] symmetric tilt boundary of Rh (fcc)", "series": ["Solutes and the host's own atoms diffusing along the Σ11 (113)[1-10] symmetric tilt boundary of Rh (fcc), in which the moving element changes", "Diffusion of Zn along grain boundaries of Rh (fcc), in which the boundary changes", "Diffusion of Zn along the Σ11 (113)[1-10] symmetric tilt boundary of metals, in which the host changes"], "method": "Plane-wave PAW r²SCAN, at a cutoff of 450 eV, with no spin–orbit coupling, zero-point energy, tunnelling or entropy. The periodic cell has 168 sites and one defect, 8.9 Å from its images. Its size is fixed, as are the atoms at its second boundary, 13.9 Å away. The perfect crystal's cell has 108 sites, and meshes that are about as dense. A learned potential proposed the defect's forms and the hops between them, some of several atoms at once, within about 4.5 Å of the boundary. An optimiser of ours then relaxed on r²SCAN's forces the forms that might be lowest, and the forms and saddles of the lowest routes, aiming at 0.03 eV/Å, on 5 k-points and with a Gaussian smearing of 0.25 eV. Those runs had no spin. Hops in which atoms pass from site to site in a ring round the cell were left out. Each relaxed hop was traced from end to end, in steps that move no atom by more than about 1 Å, so a short one may have no points but its ends and its top. No frequencies were calculated. Each energy is a single point on 24 k-points, with a search for lower electronic states, extrapolated from a smearing of 0.15 eV. There the program solves a few k-points and interpolates to the rest, and the search's trials take a coarser mesh. The other methods are such single points on r²SCAN's deciding structures, on 24 k-points, scaled to their own volume of Rh: PBEsol (360 eV, lengths × 0.9943) and RPBE (360 eV, lengths × 1.0142). Lengths, charges and moments are r²SCAN's. A route is a chain of hops that carries Zn on without end, at least partly along the named direction, and its migration barrier is its highest point over that defect's lowest form. A guest and its vacancy or extra atom travel together, within about half the cell's width, so routes on which they part are left out. Each activation energy counts from the lowest state in its own cell, so where the boundary binds the mover it can have a higher one than the crystal and still carry more. An activation energy adds the cost of forming that defect from the lowest state of Zn in the same cell, with the host's atoms taken from or given to the perfect crystal.", "known_errors": "In random cases without a gap, a second search, twice as hard and on another potential, changed the easiest direction's value by 0.03 eV on average (2% of the mean value), and by over 0.1 eV in 4 of 32, and the other direction's by 0.02 eV on average (1% of the mean value), and by over 0.1 eV in 3 of 32. In tests, mostly of metals' grain boundaries, a new search in a cell of about twice the area changed the easiest direction's value by 0.15 eV on average (8% of the mean value), and by over 0.1 eV in 7 of 12, and the other direction's by 0.13 eV on average (6% of the mean value), and by over 0.1 eV in 3 of 11. One ordered boundary or interface at 0 K isn't a real one, which is more disordered and has many routes.", "lab_check": "This sort missed its lab check, of activation energies in metals. Differences between guests in one metal were off by 0.41 eV, or 148% of their measured size. Differences between metals' self-diffusion were off by 0.50 eV, or 54% of their measured size. Most guests' measurements are of the triple product, which includes segregation, and were compared with the route's top over the guest in the perfect crystal. The median of three of our higher-energy boundaries stood for a polycrystal. Each was taken in its easiest direction, though a real polycrystal needs the harder ones too.", "clean_boundary": {"method": "r²SCAN", "crystal": "fcc", "sigma": 11, "disorientation_deg": 50.48, "energy_J_m2": 0.515, "excess_volume_A": 0.12, "work_of_separation_J_m2": 4.86, "roomiest_hole_radius_A": 2.05, "roomiest_hole_radius_in_the_bulk_A": 1.9, "repeat_in_coincidence_cells": 1, "found_by": "A search of 3,020 trials on interatomic potentials, ranked by the learned PET-MAD, varied the grains' slide, the boundary's number of atoms and its repeat, at the crystal's composition. r²SCAN relaxed the lowest candidates, and this is the lowest of those that ended soundly, or the simplest that ties with it."}, "in_the_perfect_crystal": [{"defect": "Zn on a site", "searched": {"PET-MAD": {"starts": 5, "forms": 1}, "r²SCAN": {"forms": 1}}, "forms": [{"form": "A", "Zn": {"neighbours_A": {"Rh": [2.69, 2.69, 2.69, 2.69, 2.69, 2.69, 2.69, 2.69, 2.69, 2.69, 2.69, 2.69]}, "next_atom_beyond_those_A": 3.79, "Voronoi_volume_A3": 13.7, "from_the_nearest_Rh_site_A": 0.0, "Bader_charge_e": 0.52}, "over_the_lowest_form_eV": {"r²SCAN": 0.0}}], "lowest_form_over_the_lowest_state_of_Zn_here_eV": {"r²SCAN": 0.0, "PBEsol": 0.0, "RPBE": 0.0}}, {"defect": "Zn in place of Rh, with one Rh vacancy", "searched": {"PET-MAD": {"starts": 20, "forms": 5, "paths": 11}, "r²SCAN": {"forms": 4, "paths": 2, "further_tops_looked_at": 2}}, "forms": [{"form": "A", "Zn": {"neighbours_A": {"Rh": [2.68, 2.68, 2.68, 2.68, 2.69, 2.69, 2.7, 2.7, 2.7, 2.7, 2.71, 2.73]}, "next_atom_beyond_those_A": 3.77, "Voronoi_volume_A3": 13.8, "from_the_nearest_Rh_site_A": 0.03, "Bader_charge_e": 0.53}, "emptiest_Rh_site_before_it_was_emptied": {"neighbours_A": {"Rh": [2.69, 2.69, 2.69, 2.69, 2.69, 2.69, 2.69, 2.69, 2.69, 2.69, 2.69, 2.69]}, "next_atom_beyond_those_A": 3.8, "Voronoi_volume_A3": 13.7}, "nearest_atom_to_that_site_now_A": 2.63, "Zn_to_that_A": 5.35, "over_the_lowest_form_eV": {"r²SCAN": 0.0}}, {"form": "B", "Zn": {"neighbours_A": {"Rh": [2.65, 2.65, 2.65, 2.65, 2.67, 2.68, 2.72, 2.72, 2.72, 2.72, 2.76]}, "next_atom_beyond_those_A": 3.7, "Voronoi_volume_A3": 14.9, "from_the_nearest_Rh_site_A": 0.08, "Bader_charge_e": 0.5}, "emptiest_Rh_site_before_it_was_emptied": {"neighbours_A": {"Rh": [2.69, 2.69, 2.69, 2.69, 2.69, 2.69, 2.69, 2.69, 2.69, 2.69, 2.69, 2.69]}, "next_atom_beyond_those_A": 3.8, "Voronoi_volume_A3": 13.7}, "nearest_atom_to_that_site_now_A": 2.61, "Zn_to_that_A": 2.61, "over_the_lowest_form_eV": {"r²SCAN": 0.01}}, {"form": "C", "Zn": {"neighbours_A": {"Rh": [2.68, 2.68, 2.68, 2.69, 2.69, 2.69, 2.69, 2.69, 2.69, 2.69, 2.71, 2.71]}, "next_atom_beyond_those_A": 3.79, "Voronoi_volume_A3": 13.8, "from_the_nearest_Rh_site_A": 0.0, "Bader_charge_e": 0.51}, "emptiest_Rh_site_before_it_was_emptied": {"neighbours_A": {"Rh": [2.69, 2.69, 2.69, 2.69, 2.69, 2.69, 2.69, 2.69, 2.69, 2.69, 2.69, 2.69]}, "next_atom_beyond_those_A": 3.8, "Voronoi_volume_A3": 13.7}, "nearest_atom_to_that_site_now_A": 2.64, "Zn_to_that_A": 4.65, "over_the_lowest_form_eV": {"r²SCAN": 0.03}}, {"form": "D", "Zn": {"neighbours_A": {"Rh": [2.68, 2.68, 2.69, 2.69, 2.69, 2.69, 2.69, 2.69, 2.69, 2.69, 2.7, 2.7]}, "next_atom_beyond_those_A": 3.79, "Voronoi_volume_A3": 13.8, "from_the_nearest_Rh_site_A": 0.0, "Bader_charge_e": 0.51}, "emptiest_Rh_site_before_it_was_emptied": {"neighbours_A": {"Rh": [2.69, 2.69, 2.69, 2.69, 2.69, 2.69, 2.69, 2.69, 2.69, 2.69, 2.69, 2.69]}, "next_atom_beyond_those_A": 3.8, "Voronoi_volume_A3": 13.7}, "nearest_atom_to_that_site_now_A": 2.64, "Zn_to_that_A": 6.01, "over_the_lowest_form_eV": {"r²SCAN": 0.07}}], "lowest_form_over_the_lowest_state_of_Zn_here_eV": {"r²SCAN": 1.78, "PBEsol": 2.0, "RPBE": 1.65}, "main_hops": [{"hop": 1, "between_forms": ["B", "B"], "atoms_that_move_A": [["Zn", 2.53]], "Zn_at_the_top": {"neighbours_A": {"Rh": [2.43, 2.43, 2.43, 2.43]}, "next_atom_beyond_those_A": 2.94, "Voronoi_volume_A3": 17.1, "Bader_charge_e": 0.53}, "top_over_its_two_ends_eV": {"r²SCAN": [0.7, 0.7]}, "top_over_the_lowest_form_eV": {"r²SCAN": 0.71}}, {"hop": 2, "between_forms": ["B", "B"], "atoms_that_move_A": [["Rh", 2.65]], "Rh_at_the_top": {"neighbours_A": {"Rh": [2.44, 2.48, 2.5, 2.85, 2.86, 2.97, 2.97], "Zn": [2.45]}, "next_atom_beyond_those_A": 3.47, "Voronoi_volume_A3": 17.2, "Bader_charge_e": -0.0}, "top_over_its_two_ends_eV": {"r²SCAN": [1.69, 1.69]}, "top_over_the_lowest_form_eV": {"r²SCAN": 1.7}}], "lowest_route_in_any_direction": {"hops_in_a_repeat": 4, "repeat_A": 2.69, "highest_hop": 2, "migration_barrier_eV": {"r²SCAN": 1.7, "PBEsol": 1.82, "RPBE": 1.59}}}, {"defect": "Zn as an interstitial, or on a site beside an interstitial Rh atom", "not_calculated": "The learned potential put this defect's forms, and any routes that it found, over 1 eV above another's."}], "at_the_boundary": [{"defect": "Zn on a site", "searched": {"PET-MAD": {"starts": 20, "forms": 4}, "r²SCAN": {"forms": 3}}, "forms": [{"form": "A", "Zn": {"height_A": 1.26, "neighbours_A": {"Rh": [2.52, 2.65, 2.65, 2.65, 2.65, 2.66, 2.69, 2.7, 2.74, 2.74, 2.75]}, "next_atom_beyond_those_A": 3.69, "Voronoi_volume_A3": 14.1, "from_the_nearest_Rh_site_A": 0.01, "Bader_charge_e": 0.5}, "over_the_lowest_form_eV": {"r²SCAN": 0.0}}, {"form": "B", "Zn": {"height_A": 0.0, "neighbours_A": {"Rh": [2.7, 2.7, 2.71, 2.71, 2.71, 2.71, 2.71, 2.72, 2.77, 2.77, 2.77, 2.77]}, "next_atom_beyond_those_A": 3.8, "Voronoi_volume_A3": 14.6, "from_the_nearest_Rh_site_A": 0.03, "Bader_charge_e": 0.51}, "over_the_lowest_form_eV": {"r²SCAN": 0.03}}], "lowest_form_over_the_lowest_state_of_Zn_here_eV": {"r²SCAN": 0.0, "PBEsol": 0.0, "RPBE": 0.0}}, {"defect": "Zn in place of Rh, with one Rh vacancy", "searched": {"PET-MAD": {"starts": 103, "forms": 73, "paths": 233}, "r²SCAN": {"forms": 11, "paths": 10, "further_tops_looked_at": 3}}, "forms": [{"form": "A", "Zn": {"height_A": 0.97, "neighbours_A": {"Rh": [2.64, 2.65, 2.65, 2.69, 2.69, 2.73, 2.73, 2.78, 2.87, 2.87]}, "next_atom_beyond_those_A": 3.48, "Voronoi_volume_A3": 16.8, "from_the_nearest_Rh_site_A": 0.3, "Bader_charge_e": 0.53}, "emptiest_Rh_site_before_it_was_emptied": {"height_A": 1.27, "neighbours_A": {"Rh": [2.53, 2.65, 2.65, 2.65, 2.65, 2.66, 2.69, 2.69, 2.74, 2.74, 2.74]}, "next_atom_beyond_those_A": 3.69, "Voronoi_volume_A3": 14.1}, "nearest_atom_to_that_site_now_A": 2.24, "Zn_to_that_A": 2.24, "over_the_lowest_form_eV": {"r²SCAN": 0.0}}, {"form": "B", "Zn": {"height_A": 1.26, "neighbours_A": {"Rh": [2.5, 2.59, 2.6, 2.64, 2.7, 2.7, 2.7, 2.72, 2.79, 2.8]}, "next_atom_beyond_those_A": 3.51, "Voronoi_volume_A3": 15.4, "from_the_nearest_Rh_site_A": 0.11, "Bader_charge_e": 0.5}, "emptiest_Rh_site_before_it_was_emptied": {"height_A": 1.27, "neighbours_A": {"Rh": [2.53, 2.65, 2.65, 2.65, 2.65, 2.66, 2.69, 2.69, 2.74, 2.74, 2.74]}, "next_atom_beyond_those_A": 3.69, "Voronoi_volume_A3": 14.1}, "nearest_atom_to_that_site_now_A": 2.4, "Zn_to_that_A": 2.57, "over_the_lowest_form_eV": {"r²SCAN": 0.06}}, {"form": "C", "Zn": {"height_A": 1.25, "neighbours_A": {"Rh": [2.51, 2.63, 2.65, 2.65, 2.66, 2.66, 2.69, 2.7, 2.73, 2.74, 2.74]}, "next_atom_beyond_those_A": 3.68, "Voronoi_volume_A3": 14.0, "from_the_nearest_Rh_site_A": 0.01, "Bader_charge_e": 0.49}, "emptiest_Rh_site_before_it_was_emptied": {"height_A": 1.27, "neighbours_A": {"Rh": [2.53, 2.65, 2.65, 2.65, 2.65, 2.66, 2.69, 2.69, 2.74, 2.74, 2.74]}, "next_atom_beyond_those_A": 3.69, "Voronoi_volume_A3": 14.1}, "nearest_atom_to_that_site_now_A": 2.38, "Zn_to_that_A": 3.69, "over_the_lowest_form_eV": {"r²SCAN": 0.15}}, {"form": "D", "Zn": {"height_A": 2.29, "neighbours_A": {"Rh": [2.6, 2.64, 2.67, 2.68, 2.68, 2.69, 2.71, 2.73, 2.73, 2.76, 2.78]}, "next_atom_beyond_those_A": 3.7, "Voronoi_volume_A3": 15.0, "from_the_nearest_Rh_site_A": 0.08, "Bader_charge_e": 0.49}, "emptiest_Rh_site_before_it_was_emptied": {"height_A": 1.27, "neighbours_A": {"Rh": [2.53, 2.65, 2.65, 2.65, 2.65, 2.66, 2.69, 2.69, 2.74, 2.74, 2.74]}, "next_atom_beyond_those_A": 3.69, "Voronoi_volume_A3": 14.1}, "nearest_atom_to_that_site_now_A": 2.4, "Zn_to_that_A": 2.57, "over_the_lowest_form_eV": {"r²SCAN": 0.22}}, {"form": "E", "Zn": {"height_A": 0.06, "neighbours_A": {"Rh": [2.66, 2.67, 2.67, 2.72, 2.73, 2.73, 2.73, 2.74, 2.77, 2.77, 2.82]}, "next_atom_beyond_those_A": 3.7, "Voronoi_volume_A3": 15.6, "from_the_nearest_Rh_site_A": 0.08, "Bader_charge_e": 0.48}, "emptiest_Rh_site_before_it_was_emptied": {"height_A": 2.33, "neighbours_A": {"Rh": [2.65, 2.65, 2.66, 2.69, 2.69, 2.7, 2.7, 2.7, 2.71, 2.71, 2.72, 2.72]}, "next_atom_beyond_those_A": 3.78, "Voronoi_volume_A3": 13.8}, "nearest_atom_to_that_site_now_A": 2.56, "Zn_to_that_A": 2.64, "over_the_lowest_form_eV": {"r²SCAN": 0.44}}, {"form": "F", "Zn": {"height_A": 2.26, "neighbours_A": {"Rh": [2.63, 2.63, 2.64, 2.65, 2.68, 2.69, 2.71, 2.72, 2.74, 2.75, 2.78]}, "next_atom_beyond_those_A": 3.69, "Voronoi_volume_A3": 15.0, "from_the_nearest_Rh_site_A": 0.08, "Bader_charge_e": 0.49}, "emptiest_Rh_site_before_it_was_emptied": {"height_A": 0.0, "neighbours_A": {"Rh": [2.69, 2.69, 2.72, 2.72, 2.72, 2.72, 2.74, 2.74, 2.74, 2.74, 2.74, 2.74]}, "next_atom_beyond_those_A": 3.84, "Voronoi_volume_A3": 14.5}, "nearest_atom_to_that_site_now_A": 2.64, "Zn_to_that_A": 2.64, "over_the_lowest_form_eV": {"r²SCAN": 0.51}}], "lowest_form_over_the_lowest_state_of_Zn_here_eV": {"r²SCAN": 1.41, "PBEsol": 1.6, "RPBE": 1.27}, "main_hops": [{"hop": 1, "between_forms": ["B", "B"], "atoms_that_move_A": [["Zn", 2.46]], "Zn_at_the_top": {"height_A": 1.04, "neighbours_A": {"Rh": [2.44, 2.47, 2.52, 2.59, 2.61, 2.85, 2.88, 3.02, 3.05]}, "next_atom_beyond_those_A": 3.52, "Voronoi_volume_A3": 16.8, "Bader_charge_e": 0.51}, "top_over_its_two_ends_eV": {"r²SCAN": [0.21, 0.21]}, "top_over_the_lowest_form_eV": {"r²SCAN": 0.27}}, {"hop": 2, "between_forms": ["A", "C"], "atoms_that_move_A": [["Rh", 2.6]], "Rh_at_the_top": {"height_A": 1.02, "neighbours_A": {"Rh": [2.46, 2.5, 2.54, 2.56, 2.67, 2.9, 2.97], "Zn": [2.63]}, "next_atom_beyond_those_A": 3.19, "Voronoi_volume_A3": 16.6, "Bader_charge_e": -0.0}, "top_over_its_two_ends_eV": {"r²SCAN": [0.92, 0.77]}, "top_over_the_lowest_form_eV": {"r²SCAN": 0.92}}, {"hop": 3, "between_forms": ["E", "F"], "atoms_that_move_A": [["Zn", 2.56]], "Zn_at_the_top": {"height_A": 1.17, "neighbours_A": {"Rh": [2.44, 2.44, 2.45, 2.45]}, "next_atom_beyond_those_A": 2.85, "Voronoi_volume_A3": 17.7, "Bader_charge_e": 0.52}, "top_over_its_two_ends_eV": {"r²SCAN": [0.69, 0.62]}, "top_over_the_lowest_form_eV": {"r²SCAN": 1.13}}, {"hop": 4, "between_forms": ["one that isn't listed", "E"], "atoms_that_move_A": [["Rh", 2.61]], "Rh_at_the_top": {"height_A": 1.66, "neighbours_A": {"Zn": [2.45], "Rh": [2.48, 2.51, 2.56, 2.82, 2.85, 2.96, 2.97, 3.0]}, "next_atom_beyond_those_A": 3.37, "Voronoi_volume_A3": 16.9, "Bader_charge_e": -0.04}, "top_over_the_lowest_form_eV": {"r²SCAN": 1.67}}, {"hop": 5, "between_forms": ["B", "one that isn't listed"], "atoms_that_move_A": [["Rh", 2.74]], "Rh_at_the_top": {"height_A": 0.75, "neighbours_A": {"Zn": [2.4], "Rh": [2.43, 2.46, 2.62, 2.75, 2.77, 2.78]}, "next_atom_beyond_those_A": 3.3, "Voronoi_volume_A3": 17.4, "Bader_charge_e": -0.02}, "top_over_the_lowest_form_eV": {"r²SCAN": 1.68}}, {"hop": 6, "between_forms": ["B", "one that isn't listed"], "atoms_that_move_A": [["Rh", 2.59]], "Rh_at_the_top": {"height_A": 1.68, "neighbours_A": {"Zn": [2.44], "Rh": [2.48, 2.49, 2.51]}, "next_atom_beyond_those_A": 2.8, "Voronoi_volume_A3": 17.3, "Bader_charge_e": -0.02}, "top_over_the_lowest_form_eV": {"r²SCAN": 1.7}}, {"hop": 7, "between_forms": ["F", "D"], "atoms_that_move_A": [["Rh", 2.74]], "Rh_at_the_top": {"height_A": 0.71, "neighbours_A": {"Rh": [2.37, 2.47], "Zn": [2.44]}, "next_atom_beyond_those_A": 2.74, "Voronoi_volume_A3": 18.1, "Bader_charge_e": 0.01}, "top_over_its_two_ends_eV": {"r²SCAN": [1.19, 1.49]}, "top_over_the_lowest_form_eV": {"r²SCAN": 1.71}}], "lowest_route_along_[1-10]": {"hops_in_a_repeat": 5, "repeat_A": {"[1-10]": 2.69, "[33-2]": 0.0}, "highest_hop": 2, "migration_barrier_eV": {"r²SCAN": 0.92, "PBEsol": 0.99, "RPBE": 0.87}}, "lowest_route_along_[33-2]": {"hops_in_a_repeat": 8, "repeat_A": {"[1-10]": 1.34, "[33-2]": 4.46}, "highest_hop": 7, "migration_barrier_eV": {"r²SCAN": 1.71, "PBEsol": 1.85, "RPBE": 1.63}}}, {"defect": "Zn as an interstitial, or on a site beside an interstitial Rh atom", "not_calculated": "The learned potential put this defect's forms, and any routes that it found, over 1 eV above another's."}], "result": {"in the perfect crystal": {"carried_in_r²SCAN_by": "Zn in place of Rh, with one Rh vacancy", "activation_energy_eV": {"r²SCAN": 3.48, "PBEsol": 3.81, "RPBE": 3.24}}, "along [1-10]": {"carried_in_r²SCAN_by": "Zn in place of Rh, with one Rh vacancy", "activation_energy_eV": {"r²SCAN": 2.33, "PBEsol": 2.59, "RPBE": 2.14}}, "along [33-2]": {"carried_in_r²SCAN_by": "Zn in place of Rh, with one Rh vacancy", "activation_energy_eV": {"r²SCAN": 3.12, "PBEsol": 3.45, "RPBE": 2.91}}, "segregation_energy_eV_negative_if_bound": {"r²SCAN": -0.13, "PBEsol": -0.15, "RPBE": -0.13}, "easiest_top_over_the_lowest_state_in_the_perfect_crystal_eV": {"r²SCAN": 2.2, "PBEsol": 2.44, "RPBE": 2.02}, "easiest_direction_less_the_perfect_crystal_eV": {"r²SCAN": -1.15, "PBEsol": -1.22, "RPBE": -1.1}, "agreement": "The methods agree on the sign. In r²SCAN, PBEsol and RPBE the activation energy is lower along the boundary. They span 0.12 eV, or 10% of the largest.", "with_the_segregation_energy_counted": {"about": "That difference plus the segregation energy is the change in the activation energy of the flux of Zn, while it's dilute and in equilibrium with the perfect crystal. A strongly bound one soon fills its sites, and then gains less.", "easiest_direction_less_the_perfect_crystal_eV": {"r²SCAN": -1.28, "PBEsol": -1.37, "RPBE": -1.22}, "agreement": "The methods agree on the sign. In r²SCAN, PBEsol and RPBE that flux has a lower activation energy along the boundary. They span 0.15 eV, or 11% of the largest."}, "log10_rates": {"about": "The common logarithm of (kT/h) exp(−E/kT), per second, with that activation energy as E. The prefactor is assumed, and entropies and correlation are left out, so it may be off by a few powers of ten.", "at_100_C": {"easiest direction": {"r²SCAN": -18.6, "PBEsol": -22.1, "RPBE": -16.0, "spread": 6.1}, "perfect crystal": {"r²SCAN": -34.1, "PBEsol": -38.6, "RPBE": -30.9, "spread": 7.7}}, "at_400_C": {"easiest direction": {"r²SCAN": -4.3, "PBEsol": -6.2, "RPBE": -2.9, "spread": 3.3}, "perfect crystal": {"r²SCAN": -12.9, "PBEsol": -15.4, "RPBE": -11.1, "spread": 4.3}}}}, "structures": {"of": "Zn in place of Rh, with one Rh vacancy, at the boundary, relaxed in r²SCAN", "cell_A": [[9.4061, 4.4566, 0.0], [0.0, 8.9132, 0.0], [0.0, 0.0, 27.7499]], "boundary_at_z_A": 13.87, "symbols": "Rh Rh Rh Rh Rh Rh Rh Rh Rh Rh Rh Rh Rh Rh Rh Rh Rh Rh Rh Rh Rh Rh Rh Rh Rh Rh Rh Rh Rh Rh Rh Rh Rh Rh Rh Rh Rh Rh Rh Rh Rh Rh Rh Rh Rh Rh Rh Rh Rh Rh Rh Rh Rh Rh Rh Rh Rh Rh Rh Rh Rh Rh Rh Rh Rh Rh Rh Rh Rh Rh Rh Rh Rh Rh Rh Rh Rh Rh Rh Rh Rh Rh Rh Rh Rh Rh Rh Rh Rh Rh Rh Rh Rh Rh Rh Rh Rh Rh Rh Rh Rh Rh Rh Rh Rh Rh Rh Rh Rh Rh Rh Rh Rh Rh Rh Rh Rh Rh Rh Rh Rh Rh Rh Rh Rh Rh Rh Rh Rh Rh Rh Rh Rh Rh Rh Rh Rh Rh Rh Rh Rh Rh Rh Rh Rh Rh Rh Rh Rh Rh Rh Rh Rh Rh Rh Rh Rh Rh Rh Rh Rh Rh Rh Rh Rh Rh Zn", "lowest_form_A": [[1.34, 3.24, 0.0], [2.69, 1.21, 1.27], [2.69, 1.21, 26.48], [2.69, 7.7, 0.0], [4.03, 5.67, 1.27], [4.03, 5.67, 26.48], [4.03, 12.15, 0.0], [5.38, 10.12, 1.27], [5.38, 10.12, 26.48], [5.38, 7.7, 0.0], [6.72, 5.67, 1.27], [6.72, 5.67, 26.48], [6.72, 12.15, 0.0], [8.06, 10.12, 1.27], [8.06, 10.12, 26.48], [8.06, 7.7, 0.0], [9.41, 5.67, 1.27], [9.41, 5.67, 26.48], [9.41, 12.15, 0.0], [10.75, 10.12, 1.27], [10.75, 10.12, 26.48], [2.69, 3.65, 2.33], [1.34, 1.63, 3.51], [1.34, 4.05, 4.65], [2.68, 2.03, 5.8], [1.34, 0.0, 6.95], [1.34, 2.44, 8.1], [2.68, 0.41, 9.24], [2.67, 2.84, 10.4], [1.34, 0.84, 11.58], [2.69, 1.24, 13.89], [1.34, 0.86, 16.16], [2.66, 2.84, 17.34], [2.68, 0.42, 18.51], [1.34, 2.44, 19.65], [1.34, 0.01, 20.8], [2.68, 2.03, 21.95], [1.34, 4.05, 23.1], [1.34, 1.63, 24.24], [2.69, 3.65, 25.42], [4.03, 8.11, 2.33], [2.69, 6.08, 3.51], [2.69, 8.51, 4.65], [4.03, 6.48, 5.8], [2.68, 4.46, 6.95], [2.69, 6.89, 8.09], [4.03, 4.86, 9.24], [4.03, 7.29, 10.38], [2.68, 5.26, 11.57], [2.7, 7.71, 12.62], [4.02, 5.66, 13.88], [2.7, 7.72, 15.14], [2.66, 5.25, 16.18], [4.02, 7.29, 17.38], [4.03, 4.86, 18.51], [2.69, 6.89, 19.66], [2.68, 4.46, 20.8], [4.03, 6.48, 21.95], [2.69, 8.51, 23.1], [2.69, 6.08, 24.24], [4.03, 8.1, 25.42], [5.37, 12.56, 2.33], [4.03, 10.54, 3.51], [4.03, 12.96, 4.65], [5.37, 10.94, 5.81], [4.03, 8.91, 6.94], [4.03, 11.35, 8.1], [5.37, 9.31, 9.24], [5.37, 11.75, 10.38], [4.02, 9.73, 11.56], [4.02, 12.15, 12.63], [5.37, 10.13, 13.88], [4.0, 12.16, 15.15], [4.01, 9.74, 16.19], [5.36, 11.75, 17.37], [5.37, 9.31, 18.51], [4.03, 11.35, 19.65], [4.03, 8.92, 20.81], [5.36, 10.94, 21.94], [4.03, 12.97, 23.1], [4.03, 10.54, 24.24], [5.37, 12.56, 25.42], [6.72, 8.11, 2.33], [5.38, 6.08, 3.51], [5.37, 8.51, 4.65], [6.72, 6.48, 5.81], [5.38, 4.46, 6.95], [5.37, 6.89, 8.09], [6.72, 4.86, 9.24], [6.72, 7.29, 10.38], [5.37, 5.27, 11.56], [5.37, 7.71, 12.61], [6.71, 5.68, 13.88], [5.38, 7.71, 15.14], [5.37, 5.27, 16.19], [6.73, 7.29, 17.37], [6.72, 4.86, 18.51], [5.38, 6.89, 19.66], [5.37, 4.46, 20.8], [6.72, 6.49, 21.94], [5.37, 8.51, 23.1], [5.38, 6.09, 24.24], [6.72, 8.11, 25.42], [8.06, 12.56, 2.33], [6.72, 10.54, 3.51], [6.72, 12.96, 4.65], [8.06, 10.94, 5.8], [6.72, 8.91, 6.95], [6.72, 11.34, 8.09], [8.06, 9.32, 9.24], [8.06, 11.74, 10.37], [6.72, 9.72, 11.56], [6.72, 12.16, 12.61], [8.07, 10.11, 13.88], [6.71, 12.17, 15.14], [6.72, 9.73, 16.19], [8.07, 11.74, 17.38], [8.06, 9.32, 18.51], [6.72, 11.35, 19.66], [6.72, 8.91, 20.8], [8.06, 10.94, 21.95], [6.72, 12.97, 23.09], [6.72, 10.54, 24.24], [8.06, 12.56, 25.42], [9.4, 8.11, 2.33], [8.06, 6.08, 3.51], [8.06, 8.51, 4.65], [9.41, 6.48, 5.8], [8.06, 4.46, 6.94], [8.06, 6.89, 8.1], [9.41, 4.87, 9.24], [9.42, 7.3, 10.4], [8.07, 5.28, 11.56], [8.07, 7.7, 12.62], [9.4, 5.69, 13.89], [8.09, 7.71, 15.15], [8.08, 5.29, 16.2], [9.43, 7.3, 17.34], [9.41, 4.87, 18.51], [8.07, 6.89, 19.65], [8.06, 4.46, 20.81], [9.41, 6.48, 21.95], [8.06, 8.51, 23.1], [8.06, 6.09, 24.24], [9.4, 8.11, 25.42], [10.75, 12.56, 2.33], [9.4, 10.54, 3.51], [9.4, 12.96, 4.65], [10.75, 10.94, 5.8], [9.41, 8.91, 6.95], [9.4, 11.34, 8.09], [10.75, 9.33, 9.26], [10.75, 11.75, 10.38], [9.41, 9.72, 11.57], [9.39, 12.17, 12.62], [10.75, 10.2, 13.89], [9.39, 12.17, 15.14], [9.43, 9.7, 16.18], [10.75, 11.76, 17.36], [10.75, 9.33, 18.49], [9.4, 11.35, 19.66], [9.41, 8.92, 20.8], [10.75, 10.94, 21.95], [9.4, 12.97, 23.1], [9.4, 10.54, 24.24], [10.75, 12.56, 25.42], [1.34, 3.29, 12.9]], "top_of_the_easiest_route_A": [[1.34, 3.24, 0.0], [2.69, 1.21, 1.27], [2.69, 1.21, 26.48], [2.69, 7.7, 0.0], [4.03, 5.67, 1.27], [4.03, 5.67, 26.48], [4.03, 12.15, 0.0], [5.38, 10.12, 1.27], [5.38, 10.12, 26.48], [5.38, 7.7, 0.0], [6.72, 5.67, 1.27], [6.72, 5.67, 26.48], [6.72, 12.15, 0.0], [8.06, 10.12, 1.27], [8.06, 10.12, 26.48], [8.06, 7.7, 0.0], [9.41, 5.67, 1.27], [9.41, 5.67, 26.48], [9.41, 12.15, 0.0], [10.75, 10.12, 1.27], [10.75, 10.12, 26.48], [2.69, 3.64, 2.33], [1.35, 1.62, 3.51], [1.35, 4.04, 4.65], [2.69, 2.01, 5.8], [1.35, -0.02, 6.95], [1.36, 2.41, 8.12], [2.69, 0.38, 9.24], [2.69, 2.8, 10.42], [1.35, 0.77, 11.56], [2.67, 1.1, 13.81], [1.35, 0.92, 16.15], [2.67, 2.89, 17.39], [2.68, 0.46, 18.51], [1.34, 2.47, 19.65], [1.34, 0.03, 20.81], [2.68, 2.04, 21.96], [1.34, 4.07, 23.1], [1.34, 1.64, 24.24], [2.68, 3.66, 25.42], [4.03, 8.1, 2.33], [2.69, 6.07, 3.51], [2.69, 8.49, 4.65], [4.04, 6.46, 5.8], [2.69, 4.43, 6.95], [2.7, 6.86, 8.09], [4.04, 4.83, 9.25], [4.03, 7.25, 10.37], [2.69, 5.21, 11.56], [2.7, 7.62, 12.62], [4.03, 5.62, 13.9], [2.68, 7.75, 15.15], [2.66, 5.39, 16.3], [4.02, 7.34, 17.38], [4.04, 4.9, 18.51], [2.68, 6.92, 19.66], [2.68, 4.48, 20.81], [4.03, 6.5, 21.95], [2.68, 8.52, 23.1], [2.68, 6.1, 24.24], [4.03, 8.11, 25.42], [5.38, 12.56, 2.33], [4.03, 10.53, 3.51], [4.03, 12.95, 4.65], [5.37, 10.92, 5.81], [4.03, 8.89, 6.94], [4.04, 11.32, 8.1], [5.38, 9.28, 9.24], [5.38, 11.71, 10.37], [4.04, 9.68, 11.55], [4.06, 12.1, 12.67], [5.39, 10.12, 13.87], [2.93, 12.31, 14.89], [4.0, 9.84, 16.15], [5.34, 11.78, 17.36], [5.36, 9.35, 18.5], [4.03, 11.38, 19.66], [4.02, 8.94, 20.81], [5.36, 10.96, 21.95], [4.03, 12.98, 23.1], [4.03, 10.55, 24.24], [5.37, 12.57, 25.42], [6.72, 8.1, 2.33], [5.38, 6.07, 3.51], [5.38, 8.49, 4.65], [6.73, 6.46, 5.81], [5.38, 4.43, 6.95], [5.38, 6.86, 8.09], [6.73, 4.82, 9.25], [6.73, 7.26, 10.38], [5.38, 5.23, 11.56], [5.38, 7.67, 12.61], [6.7, 5.65, 13.89], [5.36, 7.73, 15.14], [5.35, 5.26, 16.2], [6.71, 7.31, 17.37], [6.72, 4.88, 18.51], [5.37, 6.92, 19.66], [5.37, 4.48, 20.81], [6.72, 6.5, 21.94], [5.37, 8.52, 23.1], [5.37, 6.1, 24.24], [6.72, 8.11, 25.42], [8.06, 12.56, 2.33], [6.72, 10.53, 3.51], [6.72, 12.95, 4.65], [8.06, 10.92, 5.8], [6.72, 8.89, 6.94], [6.73, 11.31, 8.08], [8.07, 9.29, 9.24], [8.07, 11.71, 10.38], [6.73, 9.7, 11.55], [6.72, 12.13, 12.62], [8.08, 10.09, 13.89], [6.68, 12.17, 15.14], [6.69, 9.75, 16.19], [8.05, 11.77, 17.37], [8.04, 9.34, 18.51], [6.71, 11.38, 19.66], [6.71, 8.94, 20.81], [8.05, 10.96, 21.94], [6.72, 12.98, 23.1], [6.71, 10.55, 24.24], [8.06, 12.57, 25.42], [9.41, 8.1, 2.33], [8.06, 6.07, 3.51], [8.07, 8.49, 4.65], [9.41, 6.46, 5.8], [8.07, 4.43, 6.94], [8.07, 6.86, 8.1], [9.42, 4.84, 9.24], [9.43, 7.26, 10.4], [8.08, 5.24, 11.56], [8.06, 7.66, 12.63], [9.38, 5.66, 13.87], [8.08, 7.72, 15.15], [8.07, 5.3, 16.19], [9.42, 7.33, 17.35], [9.4, 4.91, 18.51], [8.06, 6.92, 19.66], [8.06, 4.49, 20.81], [9.4, 6.5, 21.95], [8.06, 8.53, 23.1], [8.06, 6.1, 24.24], [9.4, 8.11, 25.42], [10.75, 12.56, 2.33], [9.41, 10.53, 3.51], [9.41, 12.95, 4.65], [10.75, 10.92, 5.8], [9.41, 8.89, 6.95], [9.41, 11.32, 8.09], [10.76, 9.29, 9.26], [10.76, 11.71, 10.38], [9.42, 9.68, 11.58], [9.41, 12.12, 12.62], [10.77, 10.1, 13.92], [9.39, 12.18, 15.14], [9.4, 9.73, 16.2], [10.73, 11.82, 17.38], [10.72, 9.37, 18.51], [9.39, 11.38, 19.66], [9.4, 8.94, 20.8], [10.74, 10.96, 21.95], [9.4, 12.98, 23.1], [9.4, 10.55, 24.24], [10.74, 12.57, 25.42], [1.31, 3.22, 12.82]]}, "run_times": ["search for forms and paths on the learned potential PET-MAD, 12 runs (107 to 168 atoms): 2 to 2,204 s each on 8 vCPUs (AMD EPYC, Intel Xeon).", "search for forms and paths on the learned potential PET-MAD, 2 runs (167 to 169 atoms): 883 to 7,826 s each on 16 vCPUs (AMD EPYC, Intel Xeon).", "force constants on the learned potential PET-MAD, from which DFT's optimiser starts, 12 runs (167 to 168 atoms): 60 to 178 s each on 8 vCPUs (AMD EPYC, Intel Xeon).", "r²SCAN relaxations of forms, paths and saddles in the DFT code, 13 runs (167 to 168 atoms): 18 to 78 s each on one H100.", "r²SCAN single point, with a search for lower electronic states, in the DFT code, 22 runs (107 to 168 atoms): 33 to 87 s each on one H100.", "PBEsol stresses of the perfect crystal, for its lattice, in the DFT code (1 atoms): 6 s on 16 vCPUs (AMD EPYC).", "PBEsol single point, with a search for lower electronic states, in the DFT code, 7 runs (167 to 168 atoms): 29 to 40 s each on one H100.", "RPBE stresses of the perfect crystal, for its lattice, in the DFT code (1 atoms): 5 s on 16 vCPUs (AMD EPYC).", "RPBE single point, with a search for lower electronic states, in the DFT code, 6 runs (167 to 168 atoms): 33 to 43 s each on one H100.", "r²SCAN single point, with a search for lower electronic states, in the DFT code, 2 runs (108 to 168 atoms): 39 to 84 s each on one H200.", "RPBE single point, with a search for lower electronic states, in the DFT code (168 atoms): 39 s on one H200.", "r²SCAN relaxations of forms, paths and saddles in the DFT code, 6 runs (107 to 108 atoms): 239 to 545 s each on 8 vCPUs (AMD EPYC, AMD EPYC 9755).", "PBEsol single point, with a search for lower electronic states, in the DFT code, 5 runs (107 to 108 atoms): 139 to 459 s each on 8 vCPUs (AMD EPYC, AMD EPYC 9755).", "RPBE single point, with a search for lower electronic states, in the DFT code, 5 runs (107 to 108 atoms): 259 to 448 s each on 8 vCPUs (AMD EPYC, AMD EPYC 9755)."]}